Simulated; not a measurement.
{"formula": "LaPd6P4", "space_group": "P-6m2", "property": "plasma frequency and Fermi velocity", "method": {"name": "r²SCAN", "program": "The DFT code and BoltzTraP2 26.3.1", "known_error": "In our tests on 28 metals, its plasma frequencies missed the measured ones by 13% in the median and were mostly too high, most of all in the magnets Fe and FeSn, at 1.7 and 2.6 times the measured."}, "notes": ["BoltzTraP2 interpolated the bands from 252 irreducible k-points. The sums over the Fermi surface are at 300 K, without spin–orbit coupling. The plasma frequency is Drude's, unscreened. All electrons are taken to have one mean free path λ, which isn't calculated. Correlations that make electrons heavier are left out."], "values": {"plasma_frequency_eV": 3.15, "rms_fermi_velocity_1e5_m_per_s": 3.94, "resistivity_times_mean_free_path_1e-16_ohm_m2": 20.8, "lowest_plasma_frequency_eV": 2.74, "highest_plasma_frequency_eV": 3.84, "resistivity_times_mean_free_path_along_best_axis_1e-16_ohm_m2": 14.7, "resistivity_times_mean_free_path_along_worst_axis_1e-16_ohm_m2": 26.1}, "structure": {"cell": {"a": 7.129, "c": 3.975}, "sites": [["La", "1a", 0, 0, 0], ["Pd", "3j", 0.5351, 0.4649, 0], ["Pd", "3k", 0.1986, 0.8014, 0.5], ["P", "1c", "1/3", "2/3", 0], ["P", "3k", 0.811, 0.189, 0.5]], "relaxed_in": "r²SCAN", "starting_structure": "a guess, made by putting other elements into a known structure and scaling its cell"}, "ground_state": {"method": "r²SCAN", "program": "dft", "energy_above_hull_meV_per_atom": 125, "magnetic_order": "none"}, "notes_on_the_results": {"notes": ["The plasma frequency is 2.74 eV in the ab plane and 3.84 along c, with a root mean square of 3.15. On their own k-mesh, these sums have 0.39 states per eV and atom at the Fermi level.", "The resistivity times λ is 26.1 × 10⁻¹⁶ Ω m² in the ab plane and 14.7 along c, with a harmonic mean of 20.8."]}, "run_times": {"this_property": ["r²SCAN single point with band energies (11 atoms, 360 k-points, bands at 56 k-points): 33 s on 4 vCPUs (Intel Xeon).", "r²SCAN single point with band energies, 4 runs (11 atoms, 360 k-points): from 8 s (bands at 108 k-points) to 35 s (bands at 252 k-points) on 16 vCPUs, summing to 83 s.", "BoltzTraP2, band interpolation and Boltzmann transport, 3 runs (11 atoms, 7 bands): from 4 s (56 irreducible k-points) to 5 s (252 irreducible k-points) on 4 vCPUs (AMD EPYC), summing to 13 s.", "Together these used 25 vCPU-minutes."]}}